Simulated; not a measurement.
{"series": "Ordered monolayers: R = 1H,1H,2H,2H-perfluorohexyl; bare wurtzite ZnO(10-10); 2.98 molecules per nm²", "what_changes": "the head", "about": "These values are gathered from the members' own records, and the series may have further members that aren't given here. A pair of members is compared in the methods that have both. The methods disagree on it if two put it in opposite orders, each by more than any stated margin, and it's otherwise too close to tell if one is within that margin. Signs are counted likewise. A percentage is null where the mean size is within the margin. Agreement between methods doesn't show that they're right.", "quantities": [{"quantity": "the energy of the equation, per molecule, in eV", "methods_and_checks": ["Plane-wave PAW DFT in VASP 6.6.1, at 0 K with no vibrations. rev-vdW-DF2 relaxed the structures, and r²SCAN+rVV10, optB88-vdW and BEEF-vdW are single points on those. These calculations missed our marks against measured monolayers, as their changes of work function are off by 69 to 87%, mostly too negative, and their energies are unchecked. A second, harder search of 55 random layers found a packing over 0.1 eV lower for 3 of them, by up to 0.3 eV (16%). It moved their changes of work function, which depend strongly on the packing, by about 0.14 eV (12%) on average, and by up to 1.6 eV."], "members": [{"member": "R–COOH → RCOO* + H*", "rev-vdW-DF2": -2.81, "r²SCAN+rVV10": -3.14, "optB88-vdW": -3.22, "BEEF-vdW": -2.74}, {"member": "R–PO(OH)₂ → RPO₃H* + H*", "rev-vdW-DF2": -3.75, "r²SCAN+rVV10": -4.11, "optB88-vdW": -4.15, "BEEF-vdW": -3.51}, {"member": "R–SH → RS* + H*", "rev-vdW-DF2": -2.32, "r²SCAN+rVV10": -2.57, "optB88-vdW": -2.65, "BEEF-vdW": -2.21}], "agreement": {"margin": 0.1, "all methods": {"on_each_member's_sign": {"agree": 3, "disagree": 0}, "on_each_pair's_order": {"agree": 3, "disagree": 0}}, "r²SCAN+rVV10 against rev-vdW-DF2": {"on_each_member's_sign": {"agree": 3, "disagree": 0}, "on_each_pair's_order": {"agree": 3, "disagree": 0}, "mean_difference": -0.313, "mean_absolute_difference_as_percent_of_the_mean_size": 10.6, "mean_absolute_difference_in_changes_between_members_as_percent_of_their_mean_size": 7.7}, "optB88-vdW against rev-vdW-DF2": {"on_each_member's_sign": {"agree": 3, "disagree": 0}, "on_each_pair's_order": {"agree": 3, "disagree": 0}, "mean_difference": -0.38, "mean_absolute_difference_as_percent_of_the_mean_size": 12.8, "mean_absolute_difference_in_changes_between_members_as_percent_of_their_mean_size": 5.6}, "BEEF-vdW against rev-vdW-DF2": {"on_each_member's_sign": {"agree": 3, "disagree": 0}, "on_each_pair's_order": {"agree": 3, "disagree": 0}, "mean_difference": 0.14, "mean_absolute_difference_as_percent_of_the_mean_size": 4.7, "mean_absolute_difference_in_changes_between_members_as_percent_of_their_mean_size": 11.9}}}, {"quantity": "the change of work function, in eV", "methods_and_checks": ["Plane-wave PAW DFT in VASP 6.6.1, at 0 K with no vibrations. rev-vdW-DF2 relaxed the structures, and r²SCAN+rVV10, optB88-vdW and BEEF-vdW are single points on those. These calculations missed our marks against measured monolayers, as their changes of work function are off by 69 to 87%, mostly too negative, and their energies are unchecked. A second, harder search of 55 random layers found a packing over 0.1 eV lower for 3 of them, by up to 0.3 eV (16%). It moved their changes of work function, which depend strongly on the packing, by about 0.14 eV (12%) on average, and by up to 1.6 eV."], "members": [{"member": "R–COOH → RCOO* + H*", "rev-vdW-DF2": 0.44, "r²SCAN+rVV10": 0.51, "optB88-vdW": 0.45, "BEEF-vdW": 0.55}, {"member": "R–PO(OH)₂ → RPO₃H* + H*", "rev-vdW-DF2": 0.88, "r²SCAN+rVV10": 0.98, "optB88-vdW": 0.89, "BEEF-vdW": 1.01}, {"member": "R–SH → RS* + H*", "rev-vdW-DF2": 0.21, "r²SCAN+rVV10": 0.28, "optB88-vdW": 0.23, "BEEF-vdW": 0.31}], "agreement": {"margin": 0.3, "all methods": {"on_each_member's_sign": {"agree": 2, "disagree": 0, "too_close_to_tell": 1}, "on_each_pair's_order": {"agree": 2, "disagree": 0, "too_close_to_tell": 1}}, "r²SCAN+rVV10 against rev-vdW-DF2": {"on_each_member's_sign": {"agree": 2, "disagree": 0, "too_close_to_tell": 1}, "on_each_pair's_order": {"agree": 2, "disagree": 0, "too_close_to_tell": 1}, "mean_difference": 0.08, "mean_absolute_difference_as_percent_of_the_mean_size": 15.7, "mean_absolute_difference_in_changes_between_members_as_percent_of_their_mean_size": 4.5}, "optB88-vdW against rev-vdW-DF2": {"on_each_member's_sign": {"agree": 2, "disagree": 0, "too_close_to_tell": 1}, "on_each_pair's_order": {"agree": 2, "disagree": 0, "too_close_to_tell": 1}, "mean_difference": 0.0133, "mean_absolute_difference_as_percent_of_the_mean_size": 2.6, "mean_absolute_difference_in_changes_between_members_as_percent_of_their_mean_size": 1.5}, "BEEF-vdW against rev-vdW-DF2": {"on_each_member's_sign": {"agree": 2, "disagree": 0, "too_close_to_tell": 1}, "on_each_pair's_order": {"agree": 2, "disagree": 0, "too_close_to_tell": 1}, "mean_difference": 0.113, "mean_absolute_difference_as_percent_of_the_mean_size": 22.2, "mean_absolute_difference_in_changes_between_members_as_percent_of_their_mean_size": 4.5}}}]}